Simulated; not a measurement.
{"material": "amorphous As₃₂S₆₈", "family": "chalcogenide glasses", "design": {"Ge": 0, "As": 32, "Sb": 0, "Si": 0, "Ga": 0, "chalcogens": {"S": 100}}, "nominal_atomic_percent": {"As": 32, "S": 68.0}, "method": "One small cell of this glass, which a learned potential quenched from the melt. r²SCAN-D3 in the DFT code relaxed the atoms without spin, in a cell whose volume the potential had set, and HSE06 was run on the result. A gap lies between a cell's highest filled and lowest empty levels at Γ. The gap without tail states leaves about four orbitals per hundred atoms out of each band. The formation energy is from the elements' crystals, with no correction. The quench is many orders of magnitude faster than any real melt's, and the glass has no hydrogen or pores, so a deposited film may be denser or lighter. This composition may crystallise or unmix when it is really melted. In tests r²SCAN-D3 lowered the potential's resting cells by 20 to 75 meV/atom, so the potential's structures are approximate.", "check_against_measurements": "None of these values has been checked against measurements.", "atoms_in_the_cell": {"As": 26, "S": 55}, "shows_crystalline_order": false, "formation_energy_ev_per_atom": -0.026, "r2scan_gap_ev": 0.742, "r2scan_gap_without_tail_states_ev": 2.001, "hse06_gap_ev": 1.274, "hse06_gap_without_tail_states_ev": 2.628, "relaxation": {"converged": true, "steps": 32, "energy_change_ev": -2.477, "largest_force_left_ev_per_angstrom": 0.051}, "structure_from_the_learned_potential": {"cubic_cell_side_angstrom": 13.04, "positions_angstrom": {"As": [[12.92, 2.694, 5.386], [2.912, 3.242, 8.868], [6.922, 9.407, 11.195], [5.192, 8.976, 6.122], [9.707, 11.549, 2.795], [8.687, 5.19, 10.093], [9.919, 3.219, 3.378], [7.662, 11.24, 8.582], [1.535, 12.468, 12.467], [10.587, 10.086, 6.904], [11.802, 9.949, 1.02], [1.704, 9.193, 7.055], [0.101, 1.744, 1.718], [5.562, 6.367, 4.393], [3.624, 2.006, 11.649], [9.63, 3.375, 7.737], [3.55, 1.943, 5.098], [9.62, 5.779, 5.233], [4.974, 8.964, 0.893], [12.185, 13.039, 7.318], [10.851, 9.358, 10.309], [6.736, 6.161, 12.736], [12.806, 9.399, 4.283], [6.45, 0.825, 4.654], [0.033, 7.494, 11.632], [2.564, 12.575, 7.207]], "S": [[0.997, 3.772, 1.064], [10.79, 7.607, 11.741], [1.662, 2.422, 10.57], [7.227, 4.288, 11.587], [7.466, 6.976, 2.886], [7.473, 5.318, 1.698], [4.17, 11.645, 8.551], [10.709, 12.939, 9.106], [6.754, 9.053, 8.976], [0.082, 9.345, 10.322], [6.558, 7.161, 6.243], [10.726, 8.836, 5.016], [3.593, 3.259, 3.212], [13.038, 5.801, 10.062], [7.719, 4.544, 8.156], [9.552, 9.78, 1.402], [7.126, 0.255, 1.47], [3.181, 10.263, 1.617], [4.369, 0.061, 4.163], [1.087, 0.973, 4.719], [11.992, 1.576, 12.787], [10.907, 5.148, 7.007], [9.173, 0.179, 1.311], [3.634, 12.775, 11.694], [4.521, 5.627, 12.98], [2.545, 4.805, 4.088], [0.807, 12.08, 8.543], [5.845, 12.195, 7.477], [10.445, 8.308, 8.346], [7.117, 11.606, 11.084], [11.955, 11.728, 2.46], [1.957, 0.487, 1.376], [10.97, 3.336, 13.017], [3.253, 5.372, 9.661], [4.468, 8.324, 4.073], [1.586, 6.317, 8.886], [3.813, 6.995, 1.281], [12.6, 8.261, 2.337], [3.583, 5.33, 5.7], [10.931, 1.725, 4.77], [8.362, 3.907, 4.891], [4.697, 9.125, 11.706], [6.763, 1.893, 2.624], [12.755, 2.174, 7.622], [11.08, 5.15, 3.6], [8.459, 10.605, 6.441], [2.442, 10.845, 5.686], [3.644, 8.095, 7.52], [5.697, 2.53, 5.904], [12.371, 4.777, 0.442], [1.891, 10.24, 0.064], [8.939, 0.458, 8.311], [4.786, 2.323, 9.726], [0.951, 7.818, 5.415], [10.216, 3.516, 9.924]]}}, "structure_relaxed_by_dft": {"cubic_cell_side_angstrom": 13.04, "positions_angstrom": {"As": [[12.744, 2.872, 5.68], [2.935, 2.846, 8.819], [6.939, 10.262, 11.665], [5.194, 8.971, 6.209], [9.517, 11.577, 2.634], [8.636, 4.963, 10.034], [9.828, 3.338, 3.483], [7.897, 11.411, 8.789], [1.558, 12.533, 12.328], [10.882, 9.744, 6.965], [11.69, 9.904, 0.943], [1.762, 9.084, 6.926], [12.852, 1.898, 1.477], [5.813, 6.517, 4.203], [3.641, 2.017, 11.771], [9.273, 2.996, 7.75], [3.281, 2.29, 4.588], [9.566, 5.712, 5.581], [4.923, 9.386, 0.945], [12.617, 12.893, 7.343], [11.055, 9.123, 10.331], [7.022, 6.353, 12.748], [12.726, 9.318, 4.279], [6.1, 0.775, 4.432], [0.051, 7.092, 11.711], [2.992, 12.465, 6.893]], "S": [[0.695, 3.964, 0.781], [10.839, 7.405, 11.847], [1.69, 2.22, 10.613], [7.217, 4.381, 11.714], [7.684, 7.103, 2.993], [7.759, 5.521, 1.696], [4.56, 12.044, 8.564], [11.501, 12.022, 9.262], [7.515, 9.367, 9.626], [0.264, 8.962, 10.384], [6.616, 7.18, 6.226], [10.622, 8.652, 5.005], [3.514, 3.671, 2.705], [12.907, 5.402, 10.142], [7.446, 4.268, 8.211], [9.447, 9.698, 1.371], [7.02, 0.53, 1.353], [3.068, 10.493, 1.728], [4.044, 0.273, 3.689], [1.153, 1.291, 4.791], [11.81, 1.904, 12.442], [10.757, 4.679, 7.23], [9.029, 0.204, 1.114], [3.714, 12.74, 11.861], [4.74, 6.091, 12.759], [2.226, 4.962, 3.633], [1.396, 12.122, 8.472], [6.28, 12.496, 7.512], [10.589, 8.001, 8.373], [6.842, 12.322, 10.77], [11.766, 11.765, 2.295], [1.762, 0.853, 1.127], [10.608, 3.379, 13.022], [3.1, 5.066, 9.31], [4.573, 8.432, 4.091], [1.258, 5.771, 8.703], [4.072, 7.236, 1.262], [12.663, 8.306, 2.283], [2.82, 4.624, 5.524], [11.034, 1.755, 4.72], [8.202, 3.949, 4.956], [4.767, 9.53, 11.755], [6.746, 2.109, 2.655], [12.608, 2.032, 7.838], [10.958, 5.27, 3.827], [8.813, 10.719, 6.774], [2.729, 10.651, 5.546], [3.589, 7.891, 7.44], [5.214, 2.356, 5.819], [12.006, 4.975, 0.644], [1.665, 10.441, 0.27], [9.647, 12.647, 9.722], [4.871, 2.37, 9.879], [1.01, 7.748, 5.211], [9.796, 3.026, 9.973]]}}, "run_times": ["a learned potential's quench at 0.5 K/ps in LAMMPS, 4 melts to a run, 4 runs (400 atoms): 6,126 to 6,547 s each on 4 vCPUs (AMD EPYC).", "a learned potential's quench of 6 small cells in LAMMPS (81 atoms): 307 s on 4 vCPUs (AMD EPYC).", "r²SCAN-D3 relaxation, 6 runs (81 to 82 atoms): 85 to 396 s each on 16 vCPUs (AMD EPYC, Intel Xeon).", "r²SCAN-D3 single point, 6 runs (81 to 82 atoms): 8 to 26 s each on 16 vCPUs (AMD EPYC, Intel Xeon).", "HSE06 single point, 6 runs (81 to 82 atoms): 21 to 49 s each on 16 vCPUs (AMD EPYC, Intel Xeon)."]}